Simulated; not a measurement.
{"formula": "SnF3", "space_group": "C2/c", "property": "effective masses", "method": {"name": "r²SCAN without spin–orbit coupling or phonons, as the bare bands' conductivity masses, averaged over each edge's carriers at 300 K", "program": "The DFT code and BoltzTraP2 26.3.1", "known_error": "We have no test on bands as narrow as its holes', whose masses depend strongly on the functional, and whose real carriers often hop as small polarons, while in our tests the electrons' masses of 12 semiconductors were 8% off HSE06's."}, "notes": ["A carrier's mass is the harmonic mean over directions.", "The distance to the next band is the least at one k-point, among the states within 0.1 eV of the edge.", "Coordinates of k are in the reciprocal axes of the conventional cell.", "The remaining notes are on the crystal's structure and ground state.", "The gap of a halide in r²SCAN is typically 25 to 35% too narrow, by our tests."], "structure": {"cell": {"a": 10.031, "b": 5.087, "c": 10.142, "beta": 103.63}, "sites": [["Sn", "4c", 0.25, 0.25, 0], ["Sn", "4e", 0, 0.2386, 0.25], ["F", "8f", 0.0885, 0.4227, 0.8747], ["F", "8f", 0.14, 0.0665, 0.4917], ["F", "8f", 0.1833, 0.3703, 0.1594]], "relaxed_in": "r²SCAN", "starting_structure": "a guess, made by putting other elements into another crystal's structure, and relaxing or resizing it with learned potentials"}, "values": {"electron_mass_mₑ": 0.96, "electron_masses_by_direction_mₑ": {"normal to the ab plane": 0.92, "along a": 0.98, "along b": 0.98}, "electron_density_of_states_mass_mₑ": 1.1, "effective_density_of_conduction_states_at_300_K_per_cm3": 2.7e+19, "conduction_bottom_at": "zone-boundary point k = (1, 0, 0)", "distance_to_the_next_conduction_band_eV": 0.5, "hole_mass_mₑ": 4.8, "hole_masses_by_direction_mₑ": {"at 13° from [10−1]": 2.7, "at 12° from [101]": 7.2, "along b": 8.6}, "hole_density_of_states_mass_mₑ": 9.2, "effective_density_of_valence_states_at_300_K_per_cm3": 7e+20, "valence_top_at": "near k = (1, 0.15, 0)", "distance_to_the_next_valence_band_eV": 0.0}, "ground_state": {"method": "r²SCAN", "program": "dft", "energy_above_hull_meV_per_atom": 0, "magnetic_order": "none"}, "notes_on_the_results": {"notes": ["The valence band comes within 0.02 eV of its top at the zone-boundary point k = (1, 0, 0) too."]}, "run_times": {"this_property": ["r²SCAN single point with band energies, 5 runs (16 atoms, 48 k-points): from 9 s (bands at 69 k-points) to 26 s (bands at 320 k-points) on 16 vCPUs (AMD EPYC), summing to 84 s.", "BoltzTraP2, band interpolation and Boltzmann transport (16 atoms, 4 bands, 582 irreducible k-points): 5 s on 4 vCPUs (AMD EPYC).", "Together these used 23 vCPU-minutes."]}}